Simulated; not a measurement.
{"formula": "Zr5BiAs2", "space_group": "I4/mcm", "property": "plasma frequency and Fermi velocity", "method": {"name": "r²SCAN", "program": "The DFT code and BoltzTraP2 26.3.1", "known_error": "In our tests on 28 metals, its plasma frequencies missed the measured ones by 13% in the median and were mostly too high, most of all in the magnets Fe and FeSn, at 1.7 and 2.6 times the measured."}, "notes": ["BoltzTraP2 interpolated the bands from 1183 irreducible k-points. The sums over the Fermi surface are at 300 K, without spin–orbit coupling. The plasma frequency is Drude's, unscreened. All electrons are taken to have one mean free path λ, which isn't calculated. Correlations that make electrons heavier are left out."], "structure": {"cell": {"a": 7.206, "c": 12.831}, "sites": [["Zr", "4c", 0, 0, 0], ["Zr", "16l", 0.1543, 0.6543, 0.1436], ["Bi", "4a", 0, 0, 0.25], ["As", "8h", 0.3538, 0.8538, 0]], "relaxed_in": "r²SCAN", "starting_structure": "a guess, made by putting other elements into another crystal's structure, and relaxing or resizing it with learned potentials"}, "values": {"plasma_frequency_eV": 2.08, "rms_fermi_velocity_1e5_m_per_s": 2.7, "resistivity_times_mean_free_path_1e-16_ohm_m2": 33.1, "lowest_plasma_frequency_eV": 1.92, "highest_plasma_frequency_eV": 2.39, "resistivity_times_mean_free_path_along_best_axis_1e-16_ohm_m2": 27.4, "resistivity_times_mean_free_path_along_worst_axis_1e-16_ohm_m2": 36.9}, "ground_state": {"method": "r²SCAN", "program": "dft", "energy_above_hull_meV_per_atom": 0, "magnetic_order": "none"}, "notes_on_the_results": {"notes": ["The plasma frequency is 1.92 eV in the ab plane and 2.39 along c, with a root mean square of 2.08. On their own k-mesh, these sums have 0.47 states per eV and atom at the Fermi level.", "The resistivity times λ is 36.9 × 10⁻¹⁶ Ω m² in the ab plane and 27.4 along c, with a harmonic mean of 33.1."]}, "run_times": {"this_property": ["r²SCAN single point with band energies, 9 runs (16 atoms, 147 k-points): from 12 s (bands at 30 k-points) to 92 s (bands at 1,183 k-points) on 16 vCPUs (AMD EPYC), summing to 6.3 min.", "BoltzTraP2, band interpolation and Boltzmann transport, 5 runs (16 atoms, 8 bands): from 4 s (30 irreducible k-points) to 14 s (1,183 irreducible k-points) on 4 vCPUs (AMD EPYC), summing to 33 s.", "Together these used 1.7 vCPU-hours."]}}